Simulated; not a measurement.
{"reaction": "Cu(acac)2 + BH3 → CuH(acac) + BH2OC(CH3)(CHC(CH3)(O))", "what": "Exchange of ligands in the gas: acac on Cu changes places with H on the B of BH3.", "abbreviations": {"acac": "acetylacetonate, C5H7O2"}, "about": "One reaction of two uncharged molecules in the gas. The first is a precursor for atomic layer or chemical vapour deposition, a fragment of one or the product of its earlier exchanges, and the other a co-reactant, etchant, by-product or radical that it may meet. Such reactions run where doses overlap, and are only analogues of those on a surface. The reaction was listed by rule, so the same pair may react faster in another way, and its molecules may never have been made. Each is taken as a monomer, though some, such as BH3 and many of Al's, dimerise. Formulas show which atoms are joined, and no multiple bonds.", "method": {"program": "PySCF 2.15.1, in Gaussian basis sets with density fitting. Elements beyond Kr have scalar-relativistic core potentials, and lighter ones no relativity.", "search": "The learned potential OrbMol-v2 searched each molecule's shapes, conformers and spins. It sought the path from random guesses with the bonds half made, and by drawing the free molecules together, and followed each saddle down on both sides. Isomers of one complex are taken to interconvert freely.", "structures": "The lowest few forms of each molecule and the lowest path's saddles were relaxed in ωB97X-D3(BJ), in def2-TZVP with def2-SVP on C and H. So were that path's intermediates, and the reactants' complex and the deepest one where the potential binds them by over 34 kJ/mol, in one whole spin. That functional also gave the harmonic vibrations (by finite differences), the dipoles, the Mayer bond orders and the Hirshfeld charges, whose free atoms are spherical, spin-restricted Hartree–Fock ones.", "energies": "Single points on those structures in def2-TZVPD, with no counterpoise correction. ωB97M-V is the main method, and each molecule has the spin that is lowest in it. Open shells are unrestricted, and so is a singlet saddle, pair's complex or molecule with a partly filled d shell, where ωB97X-D3(BJ) finds that lower. Those states were tested for stability only in that functional, from which the others start. The d⁰ molecules of Cr, Ru and Os were tested too, unless a doubt says otherwise, but are taken as open shells only where all four functionals prefer that by 8 kJ/mol or more, since exact exchange favours it. Other singlet molecules are restricted and untested. r²SCAN has no exact exchange, and usually puts barriers too low. Spin–orbit coupling is left out, but for the levels of free O, OH and halogen atoms, which are from separate first-order PBE0 runs in our DFT code.", "thermal_terms": "Ideal gases at 1 bar, of rigid rotors with unscaled harmonic vibrations, each in one conformer. The entropy of modes under about 100 cm⁻¹ is damped by Grimme's formula. All the methods share these terms."}, "known_errors": ["Against measurements on small molecules, ωB97M-V missed three of our five marks. Its reaction enthalpies are off by 7 kJ/mol on average (8%) in 27 cases with no transition metal, which passed, and by 20 (24%) in 14 with one, which missed. Its 16 rates of abstraction are off threefold on average, which passed. Its 12 other rates are off twentyfold, and their changes between like cases by 106%, which missed. The worst are its only two of transition metals: Ti(NMe2)4 with NH3 is ten million times too slow, for no known reason, and Fe(CO)4 with H2, which changes spin, 20,000 times too fast. Its 20 activation energies are off by 7 kJ/mol (42%), which missed. In that order CCSD(T), which lacks that Ti case, is off by 6%, 16%, elevenfold, eightfold and 21%. Four more cases have no calculated rate. Nearly all the rates are of silanes and germanes, and none is of Mo, W, Ru, Rh or Ir, nor of an exchange between centres, a silylation, an addition to an oxo or a transfer of O.", "In 47 random cases with a rate, most of them small, a separate search from other random starts gave one over ten times higher in 1 (2%), by 300,000 times, and over ten times lower in 2.", "DFT refines only the potential's lowest saddle for a stage, unless that fails. "], "molecules": {"Cu(acac)2": {"spin": "doublet", "reacting_bonds": ["Cu–O 1.92 Å, order 0.58; summed over that group's 2 donor atoms, 1.16"], "charges_e": ["Cu +0.65"], "dipole_D": 0.0, "symmetry_number": 4}, "BH3": {"spin": "singlet", "reacting_bonds": ["B–H 1.20 Å, order 0.98"], "charges_e": ["B +0.18"], "dipole_D": 0.0, "symmetry_number": 6}, "CuH(acac)": {"spin": "doublet", "reacting_bonds": ["Cu–H 1.50 Å, order 0.94"], "charges_e": ["Cu +0.52"], "dipole_D": 3.43, "symmetry_number": 1}, "BH2OC(CH3)(CHC(CH3)(O))": {"spin": "singlet", "reacting_bonds": ["B–O 1.53 Å, order 0.79; summed over that group's 2 donor atoms, 1.58"], "charges_e": ["B +0.06"], "dipole_D": 5.1, "symmetry_number": 1}}, "reaction_enthalpy_at_298_K_kJ_mol": {"ωB97M-V": -29.8, "PW6B95-D3(BJ)": -31.6, "PBE0-D3(BJ)": -34.3, "r²SCAN-D4": -25.5, "range": "8.8 kJ/mol, 29% of their mean size", "signs": "agree"}, "of_which_zero_point_kJ_mol": 11.2, "reaction_entropy_at_298_K_J_mol_K": 32.5, "ωB97M-V_reaction_free_energy_at_1_bar_kJ_mol": {"100 °C": -42.7, "200 °C": -46.9, "300 °C": -51.1, "400 °C": -55.3}, "paths": [{"whole_spin": "doublet", "tries": 312, "path": "None was found, which doesn't show that the reaction is slow.", "lowest_complexes_found": [{"what": "the reactants' complex", "enthalpy_over_the_free_reactants_at_298_K_kJ_mol": {"ωB97M-V": -82.1, "PW6B95-D3(BJ)": -79.2, "PBE0-D3(BJ)": -87.8, "r²SCAN-D4": -82.8, "range": "8.6 kJ/mol, 10% of their mean size", "signs": "agree"}, "entropy_at_298_K_J_mol_K": -148.6, "parting": ["Cu–O 2.00 Å, order 0.48; summed over that group's 2 donor atoms, 0.96", "B–H 1.24 Å, order 0.87"], "forming": ["Cu–H 2.10 Å, order 0.11", "B–O 3.07 Å, order 0.00"], "other_bonds_between_the_two": ["C–B 1.75 Å, order 0.66"], "charge_on_the_first_reactants_atoms_e": 0.4, "spin_on_them": 1.0}, {"what": "the products' complex", "enthalpy_over_the_free_reactants_at_298_K_kJ_mol": {"ωB97M-V": -86.0, "PW6B95-D3(BJ)": -86.8, "PBE0-D3(BJ)": -88.7, "r²SCAN-D4": -84.5, "range": "4.2 kJ/mol, 5% of their mean size", "signs": "agree"}, "entropy_at_298_K_J_mol_K": -147.7, "parting": ["Cu–O 3.21 Å, order 0.00", "B–H 3.26 Å, order 0.00"], "forming": ["Cu–H 1.52 Å, order 0.91", "B–O 1.51 Å, order 0.85; summed over that group's 2 donor atoms, 1.70"], "other_bonds_between_the_two": ["Cu–H 1.88 Å, order 0.20"], "charge_on_the_first_reactants_atoms_e": 0.29, "spin_on_them": 0.74}]}], "run_times": ["search over shapes, conformers and spins, with the learned potential OrbMol-v2 (29 atoms): 70 s on 16 vCPUs (Intel Xeon).", "ωB97X-D3(BJ) relaxations and vibrations, and single points in four functionals, in PySCF (29 atoms): 5,651 s on 16 vCPUs (AMD EPYC).", "search over shapes, conformers and spins, with the learned potential OrbMol-v2, 3 runs (4 to 17 atoms): 12 to 54 s each on 4 vCPUs (AMD EPYC, Intel Xeon).", "ωB97X-D3(BJ) relaxations and vibrations, and single points in four functionals, in PySCF (4 atoms): 14 s on 4 vCPUs (AMD EPYC).", "ωB97X-D3(BJ) relaxations and vibrations, and single points in four functionals, in PySCF, 2 runs (16 to 17 atoms): 438 to 1,817 s each on 8 vCPUs (AMD EPYC).", "search for a reaction's path, with the learned potential OrbMol-v2, 2 runs (33 atoms): 1,013 to 2,963 s each on 16 vCPUs (AMD EPYC, Intel Xeon).", "ωB97X-D3(BJ) relaxation of a complex, its vibrations, and single points in four functionals, in PySCF, 2 runs (33 atoms): 8,207 to 9,599 s each on 16 vCPUs (AMD EPYC, Intel Xeon)."]}